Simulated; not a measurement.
{"formula": "Zr5MnAs3", "space_group": "P6_3/mcm", "property": "magnetic ordering temperature, exchange couplings and magnons", "method": {"name": "r²SCAN linear response, with a classical Monte Carlo", "program": "The DFT code and UppASD 6.0.2"}, "notes": ["The spins are turned slightly, with all the electrons free to relax, and the energy is mapped on E = −Σ J e·e over pairs of unit vectors, so a positive J favours parallel spins.", "The Curie–Weiss temperature is much rougher than an ordering temperature, and can have the wrong sign where couplings compete.", "A coupling's neighbours are the number of such pairs that an atom of its first site has, on average.", "An element's sites are numbered as they come in the structure.", "The remaining notes are on the crystal's structure and ground state.", "r²SCAN can give a metal moments that are too large, or that the real one lacks, and can choose the wrong order."], "values": {"curie_temperature_K": 152, "mean_field_temperature_K": 193, "curie_weiss_temperature_K": 193, "model_keeps_the_order": true, "magnon_bandwidth_meV": 94, "spin_wave_stiffness_meV_Å2": 762, "exchange_stiffness_pJ_per_m": 3.5, "mean_spins_with_what_they_induce_μB": {"Mn": 1.9}, "chief_couplings": [{"pair": "Mn–Mn", "distance_Å": 2.81, "neighbours": 2, "J_meV": -7.9}, {"pair": "Mn–Mn", "distance_Å": 5.61, "neighbours": 2, "J_meV": 3.28}, {"pair": "Mn–Mn", "distance_Å": 8.27, "neighbours": 6, "J_meV": 0.44}, {"pair": "Mn–Mn", "distance_Å": 8.42, "neighbours": 2, "J_meV": 0.54}, {"pair": "Mn–Mn", "distance_Å": 8.73, "neighbours": 12, "J_meV": 4.11}, {"pair": "Mn–Mn", "distance_Å": 9.99, "neighbours": 12, "J_meV": 0.47}, {"pair": "Mn–Mn", "distance_Å": 11.23, "neighbours": 2, "J_meV": 0.72}]}, "structure": {"cell": {"a": 8.266, "c": 5.614}, "sites": [["Zr", "4d", "1/3", "2/3", 0], ["Zr", "6g", 0.2743, 0, 0.25], ["Mn", "2b", 0, 0, 0], ["As", "6g", 0.62, 0, 0.25]], "relaxed_in": "r²SCAN", "starting_structure": "a guess, made by putting other elements into a known structure and scaling its cell"}, "ground_state": {"method": "r²SCAN", "program": "dft", "energy_above_hull_meV_per_atom": 212, "magnetic_order": "ferromagnetic"}, "notes_on_the_results": {"notes": ["In this calculation it is a metal. The moment on Zr2 (0.26 μB) counts as induced, and not as a spin. Induced moments are by Hirshfeld's partitioning.", "All of one atom's couplings add up to: Mn +49.9 meV. The model fades them out between 12 and 24 Å, and each sum is of the faded ones, though the chief couplings are given whole.", "In the model this order is stable against every small turn, so no spiral, canting or other order lies lower.", "The magnons are from linear spin-wave theory without anisotropy. Their stiffness is the geometric mean of three principal values that run from 510 to 930 meV Å². The higher magnons would be broadened by the electrons' spin flips.", "The response is on a k-mesh of 324 points, with a smearing of 0.1 eV.", "A metal's distant couplings converge slowly. In our test on 142 metals of up to 16 atoms, by the force theorem, a k-mesh 1.5 times as fine, with the couplings faded out by 36 Å, changed the mean-field temperature by a median 1%. It changed those stiffnesses and magnon speeds that we would give as values by a median 3%, and one in ten by over 14%, and it reversed the order's stability against small turns in 9 of the metals."]}, "run_times": {"this_property": ["r²SCAN single point (18 atoms, 80 k-points, spin-polarised, light settings): 29 s on 4 vCPUs (Intel Xeon).", "r²SCAN single point with exchange couplings (18 atoms, 324 k-points, spin-polarised): 14 min on 16 vCPUs (Intel Xeon).", "UppASD, classical Heisenberg Monte Carlo temperature scan with the model's ground state and spin waves (2 spins and 358 couplings per cell, supercells of some thousands of spins): 3.3 min on 2 vCPUs (AMD EPYC).", "Together these used 3.8 vCPU-hours."]}}